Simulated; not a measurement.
{"subject": "Diffusion of P in place of Si, with one Si vacancy, along the (103)[010] symmetric tilt boundary of WSi2 (C11b)", "series": ["Vacancies, alone or with a guest, diffusing along the (103)[010] symmetric tilt boundary of WSi2 (C11b), in which the moving element changes", "Diffusion of P in place of Si, with one Si vacancy, along grain boundaries of WSi2 (C11b), in which the boundary changes"], "method": "Plane-wave PAW r²SCAN, at a cutoff of 330 eV, with no spin–orbit coupling, zero-point energy, tunnelling or entropy. The periodic cell has 210 sites and one defect, 10.1 Å from its images. Its size is fixed, as are the atoms at its second boundary, 14.2 Å away. The perfect crystal's cell has 81 sites, and meshes that are about as dense. The perfect crystal's lowest form was also relaxed in r²SCAN in a cell of 432 sites. That changes its lowest energy by -0.36 eV in r²SCAN, -0.30 eV in PBEsol and -0.30 eV in RPBE, and the segregation energies count from there. The perfect crystal's barriers are still the smaller cell's. A learned potential proposed the defect's forms and the hops between them, some of several atoms at once, within about 4.5 Å of the boundary. An optimiser of ours then relaxed on r²SCAN's forces the forms that might be lowest, and the forms and saddles of the lowest routes, aiming at 0.03 eV/Å, on 4 k-points and with a Gaussian smearing of 0.25 eV. Those runs had no spin. Hops in which atoms pass from site to site in a ring round the cell, or that take an antisite about half its width from the rest of the defect, were left out. Each relaxed hop was traced from end to end, in steps that move no atom by more than about 1 Å, so a short one may have no points but its ends and its top. No frequencies were calculated. Each energy is a single point on 19 k-points, with a search for lower electronic states, extrapolated from a smearing of 0.15 eV. There the program solves a few k-points and interpolates to the rest, and the search's trials take a coarser mesh. The other methods are such single points on r²SCAN's deciding structures, on 19 k-points, scaled to their own volume of WSi2: PBEsol (330 eV, lengths × 0.9988) and RPBE (330 eV, lengths × 1.011). Lengths, charges and moments are r²SCAN's. A route is a chain of hops that carries P on without end, at least partly along the named direction, and its migration barrier is its highest point over that defect's lowest form. A guest and its vacancy or extra atom travel together, within about half the cell's width, so routes on which they part are left out. Of the host's atoms only Si was sent from site to site, so forms and routes with antisites weren't sought, though any that turned up count. They could raise or lower the barrier. Each migration barrier counts from the lowest state in its own cell, so where the boundary binds the mover it can have a higher one than the crystal and still carry more.", "known_errors": "In random cases without a gap, a second search, twice as hard and on another potential, changed the easiest direction's value by 0.03 eV on average (2% of the mean value), and by over 0.1 eV in 4 of 32, and the other direction's by 0.02 eV on average (1% of the mean value), and by over 0.1 eV in 3 of 32. In tests, mostly of metals' grain boundaries, a new search in a cell of about twice the area changed the easiest direction's value by 0.15 eV on average (8% of the mean value), and by over 0.1 eV in 7 of 12, and the other direction's by 0.13 eV on average (6% of the mean value), and by over 0.1 eV in 3 of 11. One ordered boundary or interface at 0 K isn't a real one, which is more disordered and has many routes. In MoSi2 and WSi2 a defect's energy can converge slowly with the cell's size. So a weak binding's sign may differ at a lower coverage. ", "lab_check": "Too few measurements could be compared to pass or fail our migration barriers in conducting compounds. The mean error of r²SCAN was 1.56 eV for 3 loosely measured activation energies of guests in films of TiN (205% of their size, with all of ours too high). Such measurements disagree widely, and a film may have open gaps between its grains.", "clean_boundary": {"method": "r²SCAN", "crystal": "C11b", "disorientation_deg": 78.16, "energy_J_m2": 0.89, "excess_volume_A": 0.03, "work_of_separation_J_m2": 4.23, "roomiest_hole_radius_A": 1.75, "roomiest_hole_radius_in_the_bulk_A": 1.74, "repeat_in_coincidence_cells": 1, "found_by": "A search of 1,704 trials on interatomic potentials, ranked by the learned PET-MAD, varied the grains' slide, the boundary's number of atoms and its repeat, at the crystal's composition. r²SCAN relaxed the lowest candidates, and this is the lowest of those that ended soundly, or the simplest that ties with it."}, "in_the_perfect_crystal": [{"defect": "P in place of Si, with one Si vacancy", "searched": {"PET-MAD": {"starts": 42, "forms": 12, "paths": 34}, "r²SCAN": {"forms": 10, "paths": 2, "further_tops_looked_at": 5}}, "forms": [{"form": "A", "P": {"neighbours_A": {"W": [2.52, 2.52, 2.52, 2.52, 2.82], "Si": [2.76, 2.76, 2.76, 2.76, 3.23, 3.23, 3.23, 3.23]}, "next_atom_beyond_those_A": 3.93, "Voronoi_volume_A3": 15.2, "from_the_nearest_Si_site_A": 0.23, "Bader_charge_e": -0.8}, "emptiest_Si_site_before_it_was_emptied": {"neighbours_A": {"Si": [2.58, 2.63, 2.63, 2.63, 2.63, 3.21, 3.21, 3.21, 3.21], "W": [2.61, 2.61, 2.61, 2.61, 2.61]}, "next_atom_beyond_those_A": 4.12, "Voronoi_volume_A3": 13.4}, "nearest_atom_to_that_site_now_A": 2.34, "P_to_that_A": 2.34, "over_the_lowest_form_eV": {"r²SCAN": 0.0}}, {"form": "B", "P": {"neighbours_A": {"W": [2.49, 2.6, 2.6, 2.6, 2.71], "Si": [2.61, 2.61, 2.64, 2.76]}, "next_atom_beyond_those_A": 3.05, "Voronoi_volume_A3": 14.8, "from_the_nearest_Si_site_A": 0.14, "Bader_charge_e": -0.74}, "emptiest_Si_site_before_it_was_emptied": {"neighbours_A": {"Si": [2.58, 2.63, 2.63, 2.63, 2.63, 3.21, 3.21, 3.21, 3.21], "W": [2.61, 2.61, 2.61, 2.61, 2.61]}, "next_atom_beyond_those_A": 4.12, "Voronoi_volume_A3": 13.4}, "nearest_atom_to_that_site_now_A": 2.43, "P_to_that_A": 2.5, "over_the_lowest_form_eV": {"r²SCAN": 0.21}}, {"form": "C", "P": {"neighbours_A": {"W": [2.54, 2.54, 2.59, 2.6, 2.63], "Si": [2.59, 2.62, 2.62, 2.7, 2.7]}, "next_atom_beyond_those_A": 3.22, "Voronoi_volume_A3": 13.6, "from_the_nearest_Si_site_A": 0.07, "Bader_charge_e": -0.82}, "emptiest_Si_site_before_it_was_emptied": {"neighbours_A": {"Si": [2.58, 2.63, 2.63, 2.63, 2.63, 3.21, 3.21, 3.21, 3.21], "W": [2.61, 2.61, 2.61, 2.61, 2.61]}, "next_atom_beyond_those_A": 4.12, "Voronoi_volume_A3": 13.4}, "nearest_atom_to_that_site_now_A": 2.43, "P_to_that_A": 3.15, "over_the_lowest_form_eV": {"r²SCAN": 0.23}}, {"form": "D", "P": {"neighbours_A": {"Si": [2.33, 2.33], "W": [2.36, 2.37]}, "next_atom_beyond_those_A": 2.81, "Voronoi_volume_A3": 16.2, "from_the_nearest_Si_site_A": 1.42, "Bader_charge_e": -0.95}, "emptiest_Si_site_before_it_was_emptied": {"neighbours_A": {"Si": [2.58, 2.63, 2.63, 2.63, 2.63, 3.21, 3.21, 3.21, 3.21], "W": [2.61, 2.61, 2.61, 2.61, 2.61]}, "next_atom_beyond_those_A": 4.12, "Voronoi_volume_A3": 13.4}, "nearest_atom_to_that_site_now_A": 1.43, "P_to_that_A": 1.43, "over_the_lowest_form_eV": {"r²SCAN": 0.83}}], "main_hops": [{"hop": 1, "between_forms": ["B", "D"], "atoms_that_move_A": [["P", 1.3]], "P_at_the_top": {"neighbours_A": {"W": [2.34, 2.37, 2.68], "Si": [2.35, 2.44, 2.9]}, "next_atom_beyond_those_A": 3.0, "Voronoi_volume_A3": 16.2, "Bader_charge_e": -0.79}, "top_over_its_two_ends_eV": {"r²SCAN": [0.65, 0.02]}, "top_over_the_lowest_form_eV": {"r²SCAN": 0.85}}, {"hop": 2, "between_forms": ["B", "C"], "atoms_that_move_A": [["Si", 2.38]], "Si_at_the_top": {"neighbours_A": {"W": [2.37, 2.38], "Si": [2.4, 2.4]}, "next_atom_beyond_those_A": 2.86, "Voronoi_volume_A3": 16.4, "Bader_charge_e": 0.09}, "top_over_its_two_ends_eV": {"r²SCAN": [0.77, 0.74]}, "top_over_the_lowest_form_eV": {"r²SCAN": 0.98}}], "lowest_route_in_any_direction": {"hops_in_a_repeat": 12, "repeat_A": 4.54, "highest_hop": 2, "migration_barrier_eV": {"r²SCAN": 0.98, "PBEsol": 0.96, "RPBE": 0.89}}}], "at_the_boundary": [{"defect": "P in place of Si, with one Si vacancy", "searched": {"PET-MAD": {"starts": 118, "forms": 96, "paths": 252}, "r²SCAN": {"forms": 20, "paths": 19, "further_tops_looked_at": 14}}, "forms": [{"form": "A", "P": {"height_A": 1.85, "neighbours_A": {"W": [2.52, 2.52, 2.52, 2.52, 2.81], "Si": [2.74, 2.74, 2.75, 2.75, 3.21, 3.21, 3.22, 3.22]}, "next_atom_beyond_those_A": 3.78, "Voronoi_volume_A3": 15.1, "from_the_nearest_Si_site_A": 0.23, "Bader_charge_e": -0.8}, "emptiest_Si_site_before_it_was_emptied": {"height_A": 0.0, "neighbours_A": {"Si": [2.58, 2.58, 2.67, 2.67, 3.21, 3.21, 3.24, 3.24], "W": [2.58, 2.58, 2.64, 2.64, 2.64, 2.64]}, "next_atom_beyond_those_A": 4.07, "Voronoi_volume_A3": 13.5}, "nearest_atom_to_that_site_now_A": 2.35, "P_to_that_A": 2.35, "over_the_lowest_form_eV": {"r²SCAN": 0.0}}, {"form": "B", "P": {"height_A": 0.0, "neighbours_A": {"W": [2.46, 2.54, 2.57, 2.57, 2.67, 2.68], "Si": [2.58, 2.59, 2.7, 2.82]}, "next_atom_beyond_those_A": 3.29, "Voronoi_volume_A3": 13.6, "from_the_nearest_Si_site_A": 0.1, "Bader_charge_e": -0.89}, "emptiest_Si_site_before_it_was_emptied": {"height_A": 0.0, "neighbours_A": {"Si": [2.58, 2.58, 2.67, 2.67, 3.21, 3.21, 3.24, 3.24], "W": [2.58, 2.58, 2.64, 2.64, 2.64, 2.64]}, "next_atom_beyond_those_A": 4.07, "Voronoi_volume_A3": 13.5}, "nearest_atom_to_that_site_now_A": 2.43, "P_to_that_A": 3.13, "over_the_lowest_form_eV": {"r²SCAN": 0.54}}, {"form": "C", "P": {"height_A": 1.97, "neighbours_A": {"W": [2.54, 2.59, 2.6, 2.62, 2.66], "Si": [2.61, 2.62, 2.64, 2.71, 3.11, 3.19, 3.27, 3.28]}, "next_atom_beyond_those_A": 3.9, "Voronoi_volume_A3": 14.9, "from_the_nearest_Si_site_A": 0.09, "Bader_charge_e": -0.75}, "emptiest_Si_site_before_it_was_emptied": {"height_A": 0.0, "neighbours_A": {"W": [2.6, 2.6, 2.63, 2.63], "Si": [2.62, 2.62, 2.62, 2.62, 2.67, 2.67, 3.2, 3.2, 3.21, 3.21]}, "next_atom_beyond_those_A": 4.07, "Voronoi_volume_A3": 13.6}, "nearest_atom_to_that_site_now_A": 2.5, "P_to_that_A": 2.53, "over_the_lowest_form_eV": {"r²SCAN": 0.84}}, {"form": "D", "P": {"height_A": 0.09, "neighbours_A": {"W": [2.52, 2.59, 2.6, 2.7], "Si": [2.59, 2.65, 2.66, 2.73, 2.79, 3.04, 3.05, 3.24, 3.3]}, "next_atom_beyond_those_A": 4.02, "Voronoi_volume_A3": 15.1, "from_the_nearest_Si_site_A": 0.14, "Bader_charge_e": -0.76}, "emptiest_Si_site_before_it_was_emptied": {"height_A": 2.03, "neighbours_A": {"Si": [2.59, 2.62, 2.62, 2.63, 2.63, 3.21, 3.21, 3.22, 3.24], "W": [2.61, 2.61, 2.62, 2.62, 2.62]}, "next_atom_beyond_those_A": 4.05, "Voronoi_volume_A3": 13.5}, "nearest_atom_to_that_site_now_A": 2.43, "P_to_that_A": 2.48, "over_the_lowest_form_eV": {"r²SCAN": 0.88}}, {"form": "E", "P": {"height_A": 1.99, "neighbours_A": {"W": [2.52, 2.6, 2.61, 2.62, 2.66], "Si": [2.59, 2.62, 2.64, 2.73, 3.06, 3.07, 3.28, 3.3]}, "next_atom_beyond_those_A": 4.02, "Voronoi_volume_A3": 14.7, "from_the_nearest_Si_site_A": 0.11, "Bader_charge_e": -0.74}, "emptiest_Si_site_before_it_was_emptied": {"height_A": 2.03, "neighbours_A": {"Si": [2.59, 2.62, 2.62, 2.63, 2.63, 3.21, 3.21, 3.22, 3.24], "W": [2.61, 2.61, 2.62, 2.62, 2.62]}, "next_atom_beyond_those_A": 4.05, "Voronoi_volume_A3": 13.5}, "nearest_atom_to_that_site_now_A": 2.43, "P_to_that_A": 2.54, "over_the_lowest_form_eV": {"r²SCAN": 1.02}}, {"form": "F", "P": {"height_A": 0.04, "neighbours_A": {"W": [2.52, 2.52, 2.63, 2.7], "Si": [2.6, 2.6, 2.65, 2.66, 2.76, 2.76, 3.15, 3.21, 3.21]}, "next_atom_beyond_those_A": 3.85, "Voronoi_volume_A3": 13.8, "from_the_nearest_Si_site_A": 0.12, "Bader_charge_e": -0.82}, "emptiest_Si_site_before_it_was_emptied": {"height_A": 2.03, "neighbours_A": {"Si": [2.58, 2.62, 2.62, 2.63, 2.63, 3.2, 3.21, 3.21, 3.21], "W": [2.61, 2.61, 2.61, 2.62, 2.62]}, "next_atom_beyond_those_A": 4.06, "Voronoi_volume_A3": 13.5}, "nearest_atom_to_that_site_now_A": 2.42, "P_to_that_A": 3.09, "over_the_lowest_form_eV": {"r²SCAN": 1.18}}, {"form": "G", "P": {"height_A": 2.1, "neighbours_A": {"W": [2.51, 2.59, 2.6, 2.62, 2.65], "Si": [2.61, 2.63, 2.64, 2.73]}, "next_atom_beyond_those_A": 3.04, "Voronoi_volume_A3": 14.7, "from_the_nearest_Si_site_A": 0.15, "Bader_charge_e": -0.73}, "emptiest_Si_site_before_it_was_emptied": {"height_A": 2.03, "neighbours_A": {"Si": [2.58, 2.62, 2.62, 2.63, 2.63, 3.2, 3.21, 3.21, 3.21], "W": [2.61, 2.61, 2.61, 2.62, 2.62]}, "next_atom_beyond_those_A": 4.06, "Voronoi_volume_A3": 13.5}, "nearest_atom_to_that_site_now_A": 2.41, "P_to_that_A": 2.49, "over_the_lowest_form_eV": {"r²SCAN": 1.29}}, {"form": "H", "P": {"height_A": 0.01, "neighbours_A": {"W": [2.48, 2.5, 2.54, 2.54, 2.69, 2.72], "Si": [2.59, 2.6, 2.73, 2.74]}, "next_atom_beyond_those_A": 3.21, "Voronoi_volume_A3": 13.4, "from_the_nearest_Si_site_A": 0.03, "Bader_charge_e": -0.84}, "emptiest_Si_site_before_it_was_emptied": {"height_A": 2.03, "neighbours_A": {"Si": [2.58, 2.62, 2.62, 2.63, 2.63, 3.2, 3.21, 3.21, 3.21], "W": [2.61, 2.61, 2.61, 2.62, 2.62]}, "next_atom_beyond_those_A": 4.06, "Voronoi_volume_A3": 13.5}, "nearest_atom_to_that_site_now_A": 2.43, "P_to_that_A": 4.12, "over_the_lowest_form_eV": {"r²SCAN": 1.43}}], "main_hops": [{"hop": 1, "between_forms": ["one that isn't listed", "C"], "atoms_that_move_A": [["Si", 2.69]], "Si_at_the_top": {"height_A": 0.05, "neighbours_A": {"W": [2.4, 2.41, 2.84], "Si": [2.55, 2.64, 2.65], "P": [2.62]}, "next_atom_beyond_those_A": 3.08, "Voronoi_volume_A3": 16.2, "Bader_charge_e": 0.22}, "top_over_the_lowest_form_eV": {"r²SCAN": 1.61}}, {"hop": 2, "between_forms": ["D", "C"], "atoms_that_move_A": [["P", 2.39]], "P_at_the_top": {"height_A": 0.86, "neighbours_A": {"W": [2.33, 2.39, 2.6], "Si": [2.35, 2.44]}, "next_atom_beyond_those_A": 3.02, "Voronoi_volume_A3": 16.3, "Bader_charge_e": -0.81}, "top_over_its_two_ends_eV": {"r²SCAN": [0.79, 0.83]}, "top_over_the_lowest_form_eV": {"r²SCAN": 1.66}}, {"hop": 3, "between_forms": ["D", "F"], "atoms_that_move_A": [["Si", 2.38]], "Si_at_the_top": {"height_A": 2.23, "neighbours_A": {"W": [2.37, 2.42], "Si": [2.37, 2.43]}, "next_atom_beyond_those_A": 2.75, "Voronoi_volume_A3": 16.3, "Bader_charge_e": 0.08}, "top_over_its_two_ends_eV": {"r²SCAN": [0.81, 0.5]}, "top_over_the_lowest_form_eV": {"r²SCAN": 1.68}}, {"hop": 4, "between_forms": ["E", "G"], "atoms_that_move_A": [["P", 2.4]], "P_at_the_top": {"height_A": 2.23, "neighbours_A": {"W": [2.33, 2.42, 2.61], "Si": [2.39, 2.53, 2.8]}, "next_atom_beyond_those_A": 2.98, "Voronoi_volume_A3": 16.0, "Bader_charge_e": -0.68}, "top_over_its_two_ends_eV": {"r²SCAN": [0.75, 0.49]}, "top_over_the_lowest_form_eV": {"r²SCAN": 1.78}}, {"hop": 5, "between_forms": ["B", "H"], "atoms_that_move_A": [["Si", 2.28]], "Si_at_the_top": {"height_A": 0.87, "neighbours_A": {"W": [2.37, 2.38, 2.41, 2.42]}, "next_atom_beyond_those_A": 2.99, "Voronoi_volume_A3": 17.3, "Bader_charge_e": 0.04}, "top_over_its_two_ends_eV": {"r²SCAN": [1.62, 0.73]}, "top_over_the_lowest_form_eV": {"r²SCAN": 2.16}}], "lowest_route_along_[010]": {"hops_in_a_repeat": 6, "repeat_A": {"[010]": 3.21, "[-301]": 0.0}, "highest_hop": 3, "migration_barrier_eV": {"r²SCAN": 1.68, "PBEsol": 1.65, "RPBE": 1.56}}, "lowest_route_along_[-301]": {"hops_in_a_repeat": 16, "repeat_A": {"[010]": 1.61, "[-301]": 6.2}, "highest_hop": 5, "migration_barrier_eV": {"r²SCAN": 2.16, "PBEsol": 1.95, "RPBE": 1.81}}}], "result": {"in the perfect crystal": {"migration_barrier_eV": {"r²SCAN": 0.98, "PBEsol": 0.96, "RPBE": 0.89}}, "along [010]": {"migration_barrier_eV": {"r²SCAN": 1.68, "PBEsol": 1.65, "RPBE": 1.56}}, "along [-301]": {"migration_barrier_eV": {"r²SCAN": 2.16, "PBEsol": 1.95, "RPBE": 1.81}}, "segregation_energy_eV_negative_if_bound": {"r²SCAN": -1.24, "PBEsol": -1.13, "RPBE": -1.05}, "easiest_top_over_the_lowest_state_in_the_perfect_crystal_eV": {"r²SCAN": 0.44, "PBEsol": 0.52, "RPBE": 0.51}, "easiest_direction_less_the_perfect_crystal_eV": {"r²SCAN": 0.71, "PBEsol": 0.69, "RPBE": 0.67}, "agreement": "The methods agree on the sign. In r²SCAN, PBEsol and RPBE the migration barrier is higher along the boundary. They span 0.04 eV, or 6% of the largest.", "with_the_segregation_energy_counted": {"about": "That difference plus the segregation energy is the change in the activation energy of the flux that this defect carries, while it's dilute and in equilibrium with the perfect crystal. A strongly bound one soon fills its sites, and then gains less. Another defect may carry more.", "easiest_direction_less_the_perfect_crystal_eV": {"r²SCAN": -0.54, "PBEsol": -0.44, "RPBE": -0.38}, "agreement": "The methods agree on the sign. In r²SCAN, PBEsol and RPBE that flux has a lower activation energy along the boundary. They span 0.16 eV, or 30% of the largest."}, "log10_rates": {"about": "The common logarithm of (kT/h) exp(−E/kT), per second, with that migration barrier as E. The prefactor is assumed, and entropies and correlation are left out, so it may be off by a few powers of ten. It's for a defect that is already there.", "at_100_C": {"easiest direction": {"r²SCAN": -9.8, "PBEsol": -9.4, "RPBE": -8.2, "spread": 1.6}, "perfect crystal": {"r²SCAN": -0.3, "PBEsol": -0.1, "RPBE": 0.9, "spread": 1.2}}, "at_400_C": {"easiest direction": {"r²SCAN": 0.6, "PBEsol": 0.8, "RPBE": 1.5, "spread": 0.9}, "perfect crystal": {"r²SCAN": 5.8, "PBEsol": 6.0, "RPBE": 6.5, "spread": 0.7}}}}, "structures": {"of": "P in place of Si, with one Si vacancy, at the boundary, relaxed in r²SCAN", "cell_A": [[8.029, -6.1993, 0.0], [8.029, 6.1993, 0.0], [0.0, 0.0, 28.3494]], "boundary_at_z_A": 14.17, "symbols": "W W W W W Si Si Si Si Si Si Si Si Si Si W W W W W W W W W W W W W W W W W W W W W W W W W W W W W W W W W W W W W W W W W W W W W W W W W W W W W W W W W W W W W W W W W Si Si Si Si Si Si Si Si Si Si Si Si Si Si Si Si Si Si Si Si Si Si Si Si Si Si Si Si Si Si Si Si Si Si Si Si Si Si Si Si Si Si Si Si Si Si Si Si Si Si Si Si Si Si Si Si Si Si Si Si Si Si Si Si Si Si Si Si Si Si Si Si Si Si Si Si Si Si Si Si Si Si Si Si Si Si Si Si Si Si Si Si Si Si Si Si Si Si Si Si Si Si Si Si Si Si Si Si Si Si Si Si Si Si Si Si Si Si Si Si Si Si Si Si Si Si Si Si P", "lowest_form_A": [[1.61, 2.52, 0.0], [4.82, 2.52, 0.0], [8.03, 2.52, 0.0], [11.24, 2.52, 0.0], [14.45, 2.52, 0.0], [0.0, 0.5, 0.0], [0.0, 4.56, 0.0], [3.21, 0.5, 0.0], [3.21, 4.56, 0.0], [6.42, 0.5, 0.0], [6.42, 4.56, 0.0], [9.64, 0.5, 0.0], [9.64, 4.56, 0.0], [12.85, 0.5, 0.0], [12.85, 4.56, 0.0], [1.61, 0.03, 2.04], [0.0, 3.75, 4.06], [0.0, 1.25, 6.08], [1.61, 4.96, 8.1], [1.61, 2.49, 10.15], [-0.02, 6.18, 12.1], [-0.01, 3.66, 14.16], [-0.05, 6.2, 16.24], [1.61, 2.49, 18.21], [1.61, 4.96, 20.25], [0.0, 1.25, 22.27], [0.0, 3.75, 24.29], [1.6, 0.03, 26.31], [4.82, 0.03, 2.04], [3.21, 3.75, 4.06], [3.21, 1.25, 6.08], [4.82, 4.96, 8.1], [4.82, 2.46, 10.12], [3.23, 6.18, 12.1], [3.22, 3.66, 14.16], [3.26, 6.2, 16.24], [4.82, 2.47, 18.22], [4.82, 4.96, 20.25], [3.21, 1.25, 22.27], [3.21, 3.75, 24.29], [4.82, 0.03, 26.31], [8.03, 0.03, 2.04], [6.42, 3.75, 4.06], [6.42, 1.25, 6.08], [8.03, 4.96, 8.1], [8.03, 2.47, 10.13], [6.42, 6.18, 12.15], [6.43, 3.71, 14.17], [6.44, 6.19, 16.2], [8.04, 2.47, 18.22], [8.03, 4.97, 20.25], [6.42, 1.25, 22.27], [6.42, 3.75, 24.29], [8.03, 0.03, 26.31], [11.24, 0.03, 2.04], [9.64, 3.75, 4.06], [9.64, 1.25, 6.08], [11.24, 4.96, 8.1], [11.24, 2.47, 10.13], [9.64, 6.19, 12.14], [9.64, 3.72, 14.17], [9.64, 6.19, 16.21], [11.24, 2.47, 18.22], [11.24, 4.97, 20.25], [9.64, 1.25, 22.27], [9.64, 3.75, 24.29], [11.24, 0.03, 26.31], [14.45, 0.03, 2.04], [12.85, 3.75, 4.06], [12.85, 1.25, 6.08], [14.45, 4.96, 8.1], [14.45, 2.46, 10.12], [12.85, 6.18, 12.15], [12.84, 3.7, 14.17], [12.84, 6.19, 16.2], [14.45, 2.47, 18.22], [14.45, 4.96, 20.25], [12.84, 1.25, 22.27], [12.85, 3.75, 24.29], [14.45, 0.03, 26.31], [1.61, 4.17, 2.03], [0.0, 2.09, 2.03], [1.61, 5.8, 4.05], [1.61, 1.69, 4.07], [1.61, 3.31, 6.07], [0.0, 5.39, 6.09], [1.61, 0.83, 8.11], [0.0, 2.9, 8.12], [-0.01, 4.54, 10.12], [0.0, 0.42, 10.14], [-0.0, 2.04, 12.17], [1.61, 1.65, 14.18], [0.01, 2.06, 16.19], [1.61, 4.22, 16.1], [-0.0, 0.42, 18.21], [0.01, 4.54, 18.21], [-0.0, 2.91, 20.23], [1.61, 0.83, 20.24], [0.0, 5.39, 22.25], [1.61, 3.32, 22.27], [1.61, 1.69, 24.28], [1.61, 5.8, 24.29], [0.0, 2.09, 26.32], [1.61, 4.18, 26.32], [4.82, 4.17, 2.03], [3.21, 2.09, 2.03], [4.82, 5.8, 4.06], [4.82, 1.69, 4.07], [4.82, 3.31, 6.07], [3.21, 5.39, 6.09], [4.82, 0.82, 8.1], [3.21, 2.9, 8.12], [3.22, 4.54, 10.12], [3.21, 0.42, 10.14], [4.82, 4.12, 12.15], [3.22, 2.04, 12.16], [4.78, 5.7, 14.18], [4.8, 1.67, 14.18], [3.2, 2.06, 16.19], [4.81, 4.13, 16.2], [3.21, 0.42, 18.21], [3.2, 4.54, 18.21], [3.21, 2.91, 20.23], [4.82, 0.82, 20.24], [3.21, 5.39, 22.25], [4.82, 3.32, 22.27], [4.82, 1.69, 24.28], [4.82, 5.8, 24.29], [3.21, 2.09, 26.32], [4.82, 4.17, 26.32], [8.03, 4.17, 2.03], [6.42, 2.09, 2.03], [8.03, 5.8, 4.06], [8.03, 1.69, 4.07], [8.03, 3.31, 6.07], [6.42, 5.39, 6.09], [8.03, 0.82, 8.1], [6.42, 2.9, 8.12], [6.43, 4.53, 10.12], [6.44, 0.4, 10.15], [8.03, 4.12, 12.15], [6.42, 2.04, 12.17], [8.02, 5.72, 14.18], [8.06, 1.64, 14.17], [6.42, 2.05, 16.18], [8.04, 4.12, 16.2], [6.44, 0.41, 18.2], [6.43, 4.53, 18.23], [6.42, 2.9, 20.23], [8.03, 0.82, 20.24], [6.42, 5.4, 22.25], [8.03, 3.32, 22.28], [8.03, 1.69, 24.28], [8.03, 5.8, 24.29], [6.42, 2.09, 26.32], [8.03, 4.18, 26.32], [11.24, 4.17, 2.03], [9.64, 2.09, 2.03], [11.24, 5.8, 4.06], [11.24, 1.69, 4.07], [11.24, 3.31, 6.07], [9.64, 5.4, 6.1], [11.24, 0.82, 8.1], [9.64, 2.9, 8.12], [9.64, 4.52, 10.12], [9.64, 0.41, 10.13], [11.24, 4.12, 12.15], [9.64, 1.99, 12.21], [11.25, 5.72, 14.18], [11.22, 1.64, 14.17], [9.64, 1.99, 16.15], [11.23, 4.12, 16.2], [9.64, 0.4, 18.2], [9.64, 4.53, 18.23], [9.64, 2.9, 20.23], [11.24, 0.82, 20.24], [9.64, 5.4, 22.25], [11.24, 3.32, 22.28], [11.24, 1.69, 24.28], [11.24, 5.8, 24.29], [9.64, 2.09, 26.32], [11.24, 4.18, 26.32], [14.45, 4.17, 2.03], [12.85, 2.09, 2.03], [14.45, 5.8, 4.06], [14.45, 1.69, 4.07], [14.45, 3.31, 6.07], [12.84, 5.39, 6.09], [14.45, 0.82, 8.1], [12.85, 2.9, 8.12], [12.84, 4.53, 10.12], [12.83, 0.4, 10.15], [14.45, 4.12, 12.15], [12.85, 2.04, 12.17], [14.49, 5.7, 14.18], [14.47, 1.67, 14.18], [12.85, 2.05, 16.18], [14.46, 4.13, 16.2], [12.83, 0.41, 18.2], [12.84, 4.53, 18.23], [12.84, 2.9, 20.23], [14.45, 0.82, 20.24], [12.85, 5.39, 22.25], [14.45, 3.32, 22.27], [14.45, 1.69, 24.28], [14.45, 5.8, 24.29], [12.85, 2.09, 26.32], [14.45, 4.18, 26.32], [1.61, 4.26, 12.32]], "top_of_the_easiest_route_A": [[1.61, 2.52, 0.0], [4.82, 2.52, 0.0], [8.03, 2.52, 0.0], [11.24, 2.52, 0.0], [14.45, 2.52, 0.0], [0.0, 0.5, 0.0], [0.0, 4.56, 0.0], [3.21, 0.5, 0.0], [3.21, 4.56, 0.0], [6.42, 0.5, 0.0], [6.42, 4.56, 0.0], [9.64, 0.5, 0.0], [9.64, 4.56, 0.0], [12.85, 0.5, 0.0], [12.85, 4.56, 0.0], [1.61, 0.03, 2.04], [0.0, 3.75, 4.05], [0.0, 1.25, 6.07], [1.61, 4.97, 8.08], [1.64, 2.45, 10.04], [-0.05, 6.22, 12.14], [-0.01, 3.7, 14.25], [-0.0, 6.18, 16.21], [1.6, 2.47, 18.24], [1.6, 4.96, 20.26], [-0.01, 1.25, 22.28], [-0.01, 3.75, 24.3], [1.6, 0.03, 26.31], [4.82, 0.03, 2.04], [3.22, 3.75, 4.05], [3.22, 1.25, 6.07], [4.82, 4.97, 8.1], [4.83, 2.47, 10.11], [3.26, 6.26, 12.15], [3.22, 3.66, 14.23], [3.2, 6.18, 16.21], [4.82, 2.47, 18.24], [4.81, 4.96, 20.26], [3.21, 1.25, 22.28], [3.21, 3.75, 24.3], [4.81, 0.03, 26.31], [8.04, 0.03, 2.04], [6.43, 3.75, 4.05], [6.43, 1.25, 6.07], [8.03, 4.97, 8.11], [8.04, 2.47, 10.12], [6.39, 6.14, 12.14], [6.42, 3.7, 14.18], [6.42, 6.19, 16.22], [8.02, 2.47, 18.23], [8.02, 4.96, 20.25], [6.42, 1.25, 22.27], [6.42, 3.75, 24.3], [8.02, 0.03, 26.31], [11.25, 0.03, 2.04], [9.64, 3.75, 4.05], [9.64, 1.26, 6.07], [11.25, 4.96, 8.09], [11.24, 2.48, 10.12], [9.68, 6.17, 12.16], [9.62, 3.72, 14.19], [9.61, 6.2, 16.21], [11.23, 2.47, 18.23], [11.23, 4.96, 20.25], [9.63, 1.25, 22.27], [9.63, 3.75, 24.3], [11.23, 0.03, 26.31], [14.46, 0.03, 2.04], [12.85, 3.75, 4.05], [12.85, 1.25, 6.08], [14.46, 4.97, 8.1], [14.46, 2.48, 10.13], [12.83, 6.21, 12.13], [12.84, 3.72, 14.18], [12.83, 6.19, 16.21], [14.44, 2.47, 18.24], [14.44, 4.96, 20.25], [12.84, 1.25, 22.28], [12.84, 3.75, 24.3], [14.44, 0.03, 26.31], [1.61, 4.17, 2.03], [0.0, 2.09, 2.03], [1.61, 5.8, 4.05], [1.61, 1.69, 4.06], [1.61, 3.31, 6.07], [0.01, 5.4, 6.09], [1.6, 0.81, 8.09], [0.0, 2.9, 8.1], [0.05, 4.6, 10.07], [-0.0, 0.46, 10.23], [0.38, 3.09, 11.94], [1.62, 5.62, 14.06], [-0.03, 2.06, 16.23], [1.61, 4.13, 16.21], [-0.01, 0.42, 18.22], [-0.01, 4.53, 18.24], [-0.01, 2.9, 20.24], [1.6, 0.82, 20.26], [-0.01, 5.39, 22.26], [1.6, 3.32, 22.28], [1.6, 1.69, 24.29], [1.6, 5.8, 24.3], [-0.0, 2.09, 26.32], [1.6, 4.18, 26.32], [4.82, 4.17, 2.03], [3.22, 2.09, 2.03], [4.82, 5.8, 4.05], [4.82, 1.69, 4.07], [4.83, 3.32, 6.07], [3.22, 5.4, 6.08], [4.82, 0.82, 8.09], [3.24, 2.92, 8.1], [3.17, 4.51, 10.18], [3.21, 0.41, 10.13], [4.78, 4.14, 12.15], [3.15, 2.15, 12.1], [4.82, 5.72, 14.18], [4.81, 1.66, 14.16], [3.21, 2.05, 16.21], [4.8, 4.11, 16.19], [3.2, 0.42, 18.22], [3.21, 4.53, 18.24], [3.21, 2.9, 20.24], [4.81, 0.82, 20.26], [3.21, 5.39, 22.26], [4.81, 3.32, 22.28], [4.81, 1.69, 24.29], [4.81, 5.8, 24.3], [3.21, 2.09, 26.32], [4.81, 4.18, 26.32], [8.03, 4.17, 2.03], [6.43, 2.09, 2.03], [8.03, 5.8, 4.05], [8.04, 1.69, 4.07], [8.04, 3.32, 6.07], [6.43, 5.39, 6.1], [8.04, 0.83, 8.1], [6.43, 2.9, 8.12], [6.42, 4.54, 10.12], [6.42, 0.43, 10.12], [8.03, 4.14, 12.14], [6.43, 2.04, 12.15], [7.99, 5.75, 14.15], [8.03, 1.66, 14.17], [6.42, 2.04, 16.19], [8.02, 4.13, 16.2], [6.42, 0.42, 18.22], [6.41, 4.53, 18.23], [6.42, 2.9, 20.24], [8.02, 0.82, 20.26], [6.42, 5.4, 22.26], [8.02, 3.32, 22.28], [8.02, 1.69, 24.28], [8.02, 5.8, 24.3], [6.42, 2.09, 26.32], [8.02, 4.18, 26.32], [11.24, 4.17, 2.03], [9.64, 2.09, 2.03], [11.24, 5.8, 4.05], [11.25, 1.69, 4.07], [11.25, 3.31, 6.07], [9.64, 5.39, 6.09], [11.24, 0.82, 8.11], [9.65, 2.9, 8.12], [9.63, 4.55, 10.12], [9.65, 0.39, 10.17], [11.22, 4.14, 12.14], [9.63, 2.05, 12.16], [11.26, 5.72, 14.18], [11.23, 1.67, 14.17], [9.63, 2.03, 16.18], [11.22, 4.14, 16.2], [9.63, 0.41, 18.22], [9.62, 4.54, 18.23], [9.63, 2.9, 20.24], [11.23, 0.82, 20.26], [9.63, 5.39, 22.26], [11.23, 3.32, 22.28], [11.24, 1.69, 24.29], [11.24, 5.8, 24.3], [9.63, 2.09, 26.32], [11.24, 4.18, 26.32], [14.46, 4.17, 2.03], [12.85, 2.09, 2.03], [14.46, 5.8, 4.05], [14.46, 1.69, 4.07], [14.46, 3.32, 6.07], [12.85, 5.4, 6.09], [14.47, 0.82, 8.11], [12.86, 2.9, 8.13], [12.84, 4.54, 10.11], [12.86, 0.42, 10.13], [14.33, 4.15, 12.17], [12.87, 2.02, 12.16], [14.44, 5.74, 14.18], [14.5, 1.66, 14.12], [12.85, 2.03, 16.18], [14.43, 4.12, 16.21], [12.83, 0.41, 18.21], [12.84, 4.53, 18.24], [12.84, 2.9, 20.24], [14.44, 0.82, 20.26], [12.84, 5.4, 22.26], [14.44, 3.32, 22.28], [14.45, 1.69, 24.29], [14.45, 5.8, 24.3], [12.84, 2.09, 26.32], [14.45, 4.18, 26.32], [1.57, 1.72, 14.12]]}, "run_times": ["search for forms and paths on the learned potential PET-MAD (209 atoms): 1,399 s on 16 vCPUs (Intel Xeon).", "r²SCAN relaxations of forms, paths and saddles in the DFT code, 16 runs (209 atoms): 11 to 165 s each on one H100.", "force constants on the learned potential PET-MAD, from which DFT's optimiser starts, 12 runs (209 atoms): 51 to 381 s each on 8 vCPUs (AMD EPYC, Intel Xeon).", "search for forms and paths on the learned potential PET-MAD, 16 runs (80 to 209 atoms): 3 to 335 s each on 8 vCPUs (AMD EPYC, Intel Xeon).", "r²SCAN single point, with a search for lower electronic states, in the DFT code, 15 runs (209 to 432 atoms): 31 to 55 s each on one H100.", "PBEsol stresses of the perfect crystal, for its lattice, in the DFT code (3 atoms): 22 s on 16 vCPUs (AMD EPYC).", "PBEsol single point, with a search for lower electronic states, in the DFT code, 6 runs (209 to 432 atoms): 21 to 29 s each on one H100.", "RPBE stresses of the perfect crystal, for its lattice, in the DFT code (3 atoms): 25 s on 16 vCPUs (AMD EPYC).", "RPBE single point, with a search for lower electronic states, in the DFT code, 6 runs (209 to 432 atoms): 22 to 31 s each on one H100.", "r²SCAN single point, with a search for lower electronic states, in the DFT code (210 atoms): 636 s on 16 vCPUs (AMD EPYC).", "PBEsol single point, with a search for lower electronic states, in the DFT code (210 atoms): 320 s on 16 vCPUs (AMD EPYC).", "RPBE single point, with a search for lower electronic states, in the DFT code (210 atoms): 329 s on 16 vCPUs (AMD EPYC).", "r²SCAN relaxations of forms, paths and saddles in the DFT code, 6 runs (80 atoms): 109 to 609 s each on 8 vCPUs (AMD EPYC 9755, Intel Xeon 6975P-C).", "r²SCAN single point, with a search for lower electronic states, in the DFT code, 8 runs (80 to 81 atoms): 170 to 323 s each on 8 vCPUs (AMD EPYC, AMD EPYC 9755).", "PBEsol single point, with a search for lower electronic states, in the DFT code, 4 runs (80 to 81 atoms): 87 to 143 s each on 8 vCPUs (AMD EPYC, AMD EPYC 9755).", "RPBE single point, with a search for lower electronic states, in the DFT code, 4 runs (80 to 81 atoms): 106 to 144 s each on 8 vCPUs (AMD EPYC, AMD EPYC 9755).", "r²SCAN relaxation (80 atoms): 65 s on 8 vCPUs (Intel Xeon).", "r²SCAN relaxation (431 atoms): 15 s on one H100."]}